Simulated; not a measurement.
{"series": "Core-level shifts of the host's atoms around a guest on a site of N next to an interstitial Ga in wurtzite GaN", "what_changes": "the guest and the charge, and with them at times the shape or the kind of site", "about": "These values are gathered from the members' own records, and the series may have further members that aren't given here. A pair of members is compared in the methods that have both. The methods disagree on it if two put it in opposite orders, each by more than any stated margin, and it's otherwise too close to tell if one is within that margin. Signs are counted likewise. A percentage is null where the mean size is within the margin. Agreement between methods doesn't show that they're right.", "quantities": [{"quantity": "the Ga 2p shift of the defect's own Ga, or else of the one whose bonds it changes most, or if our count of bonds finds none, of the one within 5.5 Å that has the largest initial-state shift, against its own site in the perfect crystal (or, if it's on none, the mean of the sites), in eV", "methods_and_checks": ["Each is a ΔSCF shift in VASP, with a whole core hole, on r²SCAN's structure in a cell of 156 sites, and is positive for a higher binding energy. A small v is a vacancy. This method missed its lab check: r²SCAN's shifts of hosts' atoms were a mean 56% off those measured for the same bonds at surfaces, at interfaces and in films, mostly too large at charged defects and too small at neutral ones, and its shifts of guests were 89% off. That of Si–H in silicon had the wrong sign, and no metal's line was checked."], "members": [{"member": "As_N–Ga_i(+1)", "note": "The Ga is part of the defect itself, on no site of Ga's own or sharing one, and has 2 N at 1.96 to 1.97 Å, 3 Ga at 2.15 to 2.67 Å and 1 As at 2.43 Å.", "r²SCAN": 0.41, "HSE06": 0.44, "PBEsol": 0.39}, {"member": "As_N–Ga_i(+3)", "note": "The Ga is part of the defect itself, on no site of Ga's own or sharing one, and has 3 N at 1.96 to 1.98 Å, 6 Ga at 2.45 to 2.62 Å and 1 As at 2.46 Å.", "r²SCAN": 2.57, "HSE06": 2.69, "PBEsol": 2.44}, {"member": "P_N–Ga_i(+1)", "note": "The Ga is part of the defect itself, on no site of Ga's own or sharing one, and has 2 N at 1.90 to 2.18 Å, 4 Ga at 2.24 to 2.62 Å and 1 P at 2.32 Å.", "r²SCAN": 0.43, "HSE06": 0.46, "PBEsol": 0.41}, {"member": "P_N–Ga_i(+3)", "note": "The Ga is part of the defect itself, on no site of Ga's own or sharing one, and has 3 N at 1.96 to 1.98 Å, 1 P at 2.42 Å and 6 Ga at 2.43 to 2.62 Å.", "r²SCAN": 2.63, "HSE06": 2.76, "PBEsol": 2.5}], "agreement": {"margin": 0.1, "all methods": {"on_each_member's_sign": {"agree": 4, "disagree": 0}, "on_each_pair's_order": {"agree": 4, "disagree": 0, "too_close_to_tell": 2}}, "HSE06 against r²SCAN": {"on_each_member's_sign": {"agree": 4, "disagree": 0}, "on_each_pair's_order": {"agree": 4, "disagree": 0, "too_close_to_tell": 2}, "mean_difference": 0.0775, "mean_absolute_difference_as_percent_of_the_mean_size": 5.1, "mean_absolute_difference_in_changes_between_members_as_percent_of_their_mean_size": 4.4}, "PBEsol against r²SCAN": {"on_each_member's_sign": {"agree": 4, "disagree": 0}, "on_each_pair's_order": {"agree": 4, "disagree": 0, "too_close_to_tell": 2}, "mean_difference": -0.075, "mean_absolute_difference_as_percent_of_the_mean_size": 5.0, "mean_absolute_difference_in_changes_between_members_as_percent_of_their_mean_size": 5.0}}}, {"quantity": "the N 1s shift of any N that is bonded to H, or else of the defect's own N, or else of the one whose bonds it changes most, or if our count of bonds finds none, of the one within 5.5 Å that has the largest initial-state shift, against its own site in the perfect crystal (or, if it's on none, the mean of the sites), in eV", "methods_and_checks": ["Each is a ΔSCF shift in VASP, with a whole core hole, on r²SCAN's structure in a cell of 156 sites, and is positive for a higher binding energy. A small v is a vacancy. This method missed its lab check: r²SCAN's shifts of hosts' atoms were a mean 56% off those measured for the same bonds at surfaces, at interfaces and in films, mostly too large at charged defects and too small at neutral ones, and its shifts of guests were 89% off. That of Si–H in silicon had the wrong sign, and no metal's line was checked."], "members": [{"member": "As_N–Ga_i(+1)", "note": "The N is on or near a site of its own, 2.8 Å from the nearest part of the defect, and has 4 Ga at 1.97 Å. It was chosen for its initial-state shift.", "r²SCAN": 0.45, "HSE06": 0.47, "PBEsol": 0.44}, {"member": "As_N–Ga_i(+3)", "note": "The N is on or near a site of its own, 2.0 Å from the nearest part of the defect, and has 5 Ga at 1.98 to 2.11 Å.", "r²SCAN": 1.75, "HSE06": 1.82, "PBEsol": 1.68}, {"member": "P_N–Ga_i(+1)", "note": "The N is on or near a site of its own, 2.2 Å from the nearest part of the defect, and has 5 Ga at 1.99 to 2.18 Å. It was chosen for its initial-state shift.", "r²SCAN": 0.7, "HSE06": 0.76, "PBEsol": 0.66}, {"member": "P_N–Ga_i(+3)", "note": "The N is on or near a site of its own, 2.0 Å from the nearest part of the defect, and has 5 Ga at 1.98 to 2.11 Å.", "r²SCAN": 1.74, "HSE06": 1.82, "PBEsol": 1.68}], "agreement": {"margin": 0.1, "all methods": {"on_each_member's_sign": {"agree": 4, "disagree": 0}, "on_each_pair's_order": {"agree": 5, "disagree": 0, "too_close_to_tell": 1}}, "HSE06 against r²SCAN": {"on_each_member's_sign": {"agree": 4, "disagree": 0}, "on_each_pair's_order": {"agree": 5, "disagree": 0, "too_close_to_tell": 1}, "mean_difference": 0.0575, "mean_absolute_difference_as_percent_of_the_mean_size": 5.0, "mean_absolute_difference_in_changes_between_members_as_percent_of_their_mean_size": 3.8}, "PBEsol against r²SCAN": {"on_each_member's_sign": {"agree": 4, "disagree": 0}, "on_each_pair's_order": {"agree": 5, "disagree": 0, "too_close_to_tell": 1}, "mean_difference": -0.045, "mean_absolute_difference_as_percent_of_the_mean_size": 3.9, "mean_absolute_difference_in_changes_between_members_as_percent_of_their_mean_size": 4.0}}}]}